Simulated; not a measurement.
{"material": "Cmc2₁ WP₂(010) on I-42m Cu₂HgSiTe₄(001)", "family": "metals on semiconductors and insulators", "design": {"substrate": "Cu2HgSiTe4", "film": "WP2", "fit": 1}, "method": "One abrupt interface between two stoichiometric slabs in vacuum, at 0 K, with the film strained to the substrate. Indices are on the axes of each space group's standard setting. Each crystal was relaxed beforehand in r²SCAN+rVV10 in VASP. The learned potential PET-MAD ranked its faces and endings, and with D3 chose the arrangement, and but for magnetic metals and some other magnets set the film's thinning and inner displacements and each slab's far face, which DFT holds as they are. r²SCAN+rVV10 in our DFT code (PAW, 480 eV, dipole correction) relaxed up to 6 Å on each side of the interface, and the same atoms of each slab alone, for up to three pairs of endings. The values are those of the pair with the highest work of separation less the cost of its two cuts, which is the potential's less what the bare slabs gain in DFT. Band edges are those of the unstrained bulk crystals in HSE06, plus any spin–orbit shift from r²SCAN in VASP, lined up by the atoms' potentials in each slab's middle, and followed to the interface along any field there.", "check_against_measurements": {"summary": "The barriers were compared with published measurements on 249 pairs, whatever face was measured and with a pair's two barriers related by its measured gap, and were 0.45 eV off for electrons and 0.53 for holes (root mean square), with the largest misses on wide gaps. Their differences between two substrates under one metal beat predicting none, though for electrons only narrowly without the gaps of over 5 eV, but those between two metals on one substrate didn't: they were 0.44 eV off against 0.38, though 70% of those measured at 0.2 eV or more had the right sign. The works were compared with those of 62 pairs, mostly from liquid drops on ceramics or glass and then raised by 28% (the median by which the solid metals' calculated surface energies exceed their liquids' measured surface tensions), and were 0.76 J/m² too high on average, most of all on nitrides, SiC and diamond, and their differences were worse than predicting none (1.04 against 0.54 J/m²). The dipole is unchecked. Where two metals' barriers were calculated to differ by 0.65 eV or more, the measured difference was typically a third of that, so a ranking of metals is the calculation's, and may not hold in real contacts. The 25 electron barriers that were calculated at 0.6 eV or less, with 1.5 eV or more for holes, were 0.5 eV too low on average. About a fifth of the library was added after this comparison: most of its magnets, ordered alloys and semimetals, every crystal of over 24 atoms, and those with Pr, Nd or a noble gas. Eleven electron barriers with those metals, seven of them Cr's, were then 0.77 eV off, or 0.43 without Cr on BN, which was 2.2 eV too low. Three more were stopped unfinished.", "properties": {"electron barrier": {"bar": "missed, with an error in a change of substrate of 0.63 eV, against a bar of 0.40 and 1.31 for predicting no change", "least_change_taken_as_resolved": "0.65 eV"}, "hole barrier": {"bar": "missed, with an error in a change of substrate of 0.80 eV, against a bar of 0.40 and 1.71 for predicting no change", "least_change_taken_as_resolved": "0.8 eV"}}, "failed": {"a barrier's change between two metals on one substrate": "an error of 0.44 eV, against a bar of 0.40 and 0.38 for predicting no change", "work of separation": "an error in a change of 1.04 J/m², against a bar of 0.45 and 0.54 for predicting no change"}}, "warnings": ["Spin–orbit coupling may close or invert Cu₂HgSiTe₄'s gap, which these edges don't allow for, so they may be out by a few tenths of an eV.", "Nothing tests how far the two crystals would react in time, or whether this interface could be grown. Other faces, endings or oxygen contents can give very different values."], "caution": "Some of these results are doubtful; see the notes after them.", "substrate": {"formula": "Cu2HgSiTe4", "space_group": "I-42m", "lattice_lengths_A": [6.121, 6.121, 11.793], "face": "(001)", "cells_in_the_ending": 1, "outer_planes_before_relaxing": "Cu, Te₂ at 1.4 Å, HgSi at 2.9 Å (the cut goes through a plane of Cu₂, and leaves it partly filled, with Cu)", "on_the_relaxed_bare_face": "each element's outermost atom lies at a depth of 0.0 Å for Cu, 0.0 Å for Te, 1.6 Å for Hg and 1.7 Å for Si", "hse06_gap_eV": 0.69, "r2scan_rvv10_gap_without_spin_orbit_coupling_eV": 0.3, "spin_orbit_coupling_included": true, "bare_ionisation_energy_eV": 4.79, "bare_electron_affinity_eV": 4.1}, "film": {"formula": "WP2", "space_group": "Cmc2_1", "lattice_lengths_A": [3.172, 11.144, 4.972], "face": "(010)", "cells_in_the_ending": 1, "outer_planes_before_relaxing": "P, WP at 1.3 Å", "on_the_relaxed_bare_face": "each element's outermost atom lies at a depth of 0.0 Å for P and 1.3 Å for W", "note": "The lattice lengths are the unstrained crystal's, and the bare levels the strained film's.", "bare_work_function_eV": 4.95}, "fit": "7 cells of WP₂(010) on 3 of Cu₂HgSiTe₄(001), with [10-1] along [100], in 112.4 Å² and 222 atoms; the film is strained by +3.8% and −1.9% in the plane and −0.3% along its normal", "values": {"electron_barrier_eV": 0.2, "hole_barrier_eV": 0.49, "work_of_separation_J_per_m2": 0.59, "shortest_distance_across_A": 2.23, "interface_dipole_eV": 0.65}, "standard_errors": {"electron_barrier_eV": 0.2, "hole_barrier_eV": 0.2, "interface_dipole_eV": 0.2}, "definitions": {"electron_barrier_eV": "The substrate's conduction edge less the Fermi level.", "hole_barrier_eV": "The Fermi level less the substrate's valence edge.", "work_of_separation_J_per_m2": "The energy to part the interface into two relaxed slabs, with the film still strained.", "shortest_distance_across_A": "The shortest distance between an atom of the substrate and one of the film.", "interface_dipole_eV": "How far joining raises the film's levels against the substrate's, from where a common vacuum level puts them.", "standard_errors": "Rough allowances for tied endings, a field in a slab, charge in r²SCAN's bands or a semimetal's gap on the k-mesh. They aren't statistical, and leave out the method's own error."}, "search": ["the learned potential PET-MAD, with D3's dispersion, relaxed 32 placings, and has a work of separation of 0.69 J/m² for this one", "Cu₂HgSiTe₄ ends, before relaxing and in one cell of its face, in Cu, Te₂ at 1.4 Å, HgSi at 2.9 Å (the cut goes through a plane of Cu₂, and leaves it partly filled, with Cu)", "WP₂ ends, before relaxing and in one cell of its face, in P, WP at 1.3 Å"], "other_endings": [], "bonding": "shortest distance across 2.23 Å (P–Cu, the film's atom first); contacts within 1.17 times their covalent radii and 0.7 Å of both atoms' shortest: P–Cu 5.3 per nm² at 2.23–2.49 Å, P–Te 1.8 per nm² at 2.79–2.84 Å, W–Cu 2.7 per nm² at 2.84–2.92 Å", "structure": {"cell_A": [[6.121, 0.0, 0.0], [0.0, 18.364, 0.0], [0.0, 0.0, 53.76]], "symbols": "Cu Te Te Hg Si Te Te Cu Cu Te Te Hg Si Te Te Cu Cu Te Te Hg Si Te Te Cu Cu Te Te Hg Si Te Te Cu Cu Te Te Hg Si Te Te Cu Cu Te Te Hg Si Te Te Cu Cu Te Te Hg Si Te Te Cu Cu Te Te Hg Si Te Te Cu Cu Te Te Hg Si Te Te Cu Cu Te Te Hg Si Te Te Cu Cu Te Te Hg Si Te Te Cu Cu Te Te Hg Si Te Te Cu P W P P W P P W P P W P P W P P W P P W P P W P P W P P W P P W P P W P P W P P W P P W P P W P P W P P W P P W P P W P P W P P W P P W P P W P P W P P W P P W P P W P P W P P W P P W P P W P P W P P W P P W P P W P P W P P W P P W P P W P P W P P W P", "substrate_atoms": 96, "positions_from_the_learned_potential_A": [[3.06, 0.05, 7.4], [1.2, 4.62, 7.43], [4.97, 1.53, 7.43], [3.05, 3.05, 8.93], [6.12, 18.36, 9.09], [4.69, 4.71, 10.64], [1.43, 1.41, 10.65], [6.12, 3.06, 12.0], [3.06, 6.12, 12.0], [4.46, 1.66, 13.35], [1.66, 4.46, 13.35], [0.0, 0.0, 14.95], [3.06, 3.06, 14.95], [1.66, 1.66, 16.54], [4.46, 4.46, 16.54], [3.06, 0.0, 17.89], [0.0, 3.06, 17.89], [1.4, 4.72, 19.24], [4.72, 1.4, 19.24], [3.06, 3.06, 20.84], [0.0, 0.0, 20.84], [4.72, 4.72, 22.44], [1.4, 1.4, 22.44], [6.12, 3.06, 23.79], [3.06, 6.12, 23.79], [4.45, 1.66, 25.23], [1.63, 4.47, 25.07], [6.12, 18.36, 26.98], [2.97, 3.1, 26.74], [1.48, 1.95, 28.42], [3.88, 4.89, 28.24], [5.93, 3.74, 29.18], [3.06, 6.17, 7.4], [1.2, 10.75, 7.43], [4.97, 7.65, 7.43], [3.05, 9.17, 8.93], [6.12, 6.12, 9.09], [4.69, 10.83, 10.64], [1.43, 7.53, 10.65], [6.12, 9.18, 12.0], [3.06, 12.24, 12.0], [4.46, 7.78, 13.35], [1.66, 10.58, 13.35], [0.0, 6.12, 14.95], [3.06, 9.18, 14.95], [1.66, 7.78, 16.54], [4.46, 10.58, 16.54], [3.06, 6.12, 17.89], [0.0, 9.18, 17.89], [1.4, 10.84, 19.24], [4.72, 7.52, 19.24], [3.06, 9.18, 20.84], [0.0, 6.12, 20.84], [4.72, 10.84, 22.44], [1.4, 7.52, 22.44], [6.12, 9.18, 23.79], [3.06, 12.24, 23.79], [4.51, 7.76, 25.14], [1.71, 10.54, 25.13], [6.03, 5.84, 26.75], [3.14, 9.17, 26.73], [1.61, 7.81, 28.24], [4.61, 10.59, 28.31], [0.12, 9.25, 29.86], [3.06, 12.29, 7.4], [1.2, 16.87, 7.43], [4.97, 13.77, 7.43], [3.05, 15.29, 8.93], [6.12, 12.24, 9.09], [4.69, 16.95, 10.64], [1.43, 13.65, 10.65], [6.12, 15.3, 12.0], [3.06, 18.36, 12.0], [4.46, 13.9, 13.35], [1.66, 16.71, 13.35], [0.0, 12.24, 14.95], [3.06, 15.3, 14.95], [1.66, 13.9, 16.54], [4.46, 16.71, 16.54], [3.06, 12.24, 17.89], [0.0, 15.3, 17.89], [1.4, 16.96, 19.24], [4.72, 13.64, 19.24], [3.06, 15.3, 20.84], [0.0, 12.24, 20.84], [4.72, 16.96, 22.44], [1.4, 13.64, 22.44], [6.12, 15.3, 23.79], [3.06, 18.36, 23.79], [4.48, 13.88, 25.09], [1.65, 16.72, 25.23], [0.13, 12.4, 26.64], [3.1, 15.24, 26.73], [1.99, 13.6, 28.29], [4.47, 16.53, 28.4], [0.01, 14.85, 29.36], [1.67, 11.91, 46.36], [5.79, 11.32, 44.99], [4.98, 13.66, 45.02], [1.06, 12.32, 43.26], [3.58, 12.63, 43.09], [5.73, 13.14, 41.89], [2.7, 13.14, 40.76], [0.52, 12.6, 39.59], [5.85, 14.91, 39.33], [1.92, 13.6, 37.77], [2.71, 11.29, 37.5], [0.52, 14.44, 36.34], [1.78, 11.82, 35.21], [5.74, 11.3, 33.98], [4.97, 13.63, 33.81], [0.99, 12.36, 32.08], [3.52, 12.65, 32.1], [5.52, 13.16, 30.74], [3.42, 14.53, 46.36], [1.42, 13.94, 44.99], [0.61, 16.28, 45.02], [2.81, 14.94, 43.26], [5.33, 15.25, 43.09], [1.36, 15.76, 41.89], [4.45, 15.76, 40.76], [2.27, 15.23, 39.59], [1.48, 17.54, 39.33], [3.67, 16.22, 37.77], [4.46, 13.91, 37.5], [2.27, 17.06, 36.34], [3.54, 14.43, 35.21], [1.38, 13.94, 34.0], [0.61, 16.23, 33.84], [2.81, 14.99, 32.1], [5.35, 15.26, 32.07], [1.29, 15.95, 30.82], [5.17, 17.15, 46.36], [3.16, 16.56, 44.99], [2.35, 0.54, 45.02], [4.56, 17.56, 43.26], [0.96, 17.88, 43.09], [3.11, 0.02, 41.89], [0.08, 0.02, 40.76], [4.02, 17.85, 39.59], [3.23, 1.8, 39.33], [5.42, 0.48, 37.77], [0.09, 16.53, 37.5], [4.01, 1.32, 36.34], [5.3, 17.06, 35.22], [3.16, 16.56, 34.02], [2.4, 0.52, 33.87], [4.56, 17.59, 32.13], [1.0, 17.9, 32.16], [3.0, 0.08, 30.81], [2.54, 4.04, 46.36], [0.54, 3.45, 44.99], [5.85, 5.79, 45.02], [1.93, 4.45, 43.26], [4.46, 4.76, 43.09], [0.49, 5.26, 41.89], [3.58, 5.27, 40.76], [1.4, 4.73, 39.59], [0.6, 7.04, 39.33], [2.79, 5.73, 37.77], [3.59, 3.42, 37.5], [1.39, 6.57, 36.34], [2.69, 3.95, 35.21], [0.55, 3.44, 34.03], [5.87, 5.73, 33.82], [1.97, 4.45, 32.11], [4.53, 4.71, 32.07], [0.46, 5.29, 30.74], [0.79, 1.41, 46.36], [4.91, 0.82, 44.99], [4.1, 3.16, 45.02], [0.18, 1.82, 43.26], [2.71, 2.14, 43.09], [4.86, 2.64, 41.89], [1.83, 2.64, 40.76], [5.77, 2.11, 39.59], [4.97, 4.42, 39.33], [1.04, 3.1, 37.77], [1.84, 0.79, 37.5], [5.76, 3.94, 36.34], [0.94, 1.33, 35.23], [4.91, 0.82, 34.04], [4.14, 3.14, 33.84], [0.2, 1.83, 32.17], [2.76, 2.12, 32.11], [4.79, 2.58, 30.8], [4.29, 6.66, 46.36], [2.29, 6.07, 44.99], [1.48, 8.41, 45.02], [3.68, 7.07, 43.26], [0.09, 7.38, 43.09], [2.24, 7.89, 41.89], [5.32, 7.89, 40.76], [3.15, 7.36, 39.59], [2.35, 9.67, 39.33], [4.54, 8.35, 37.77], [5.33, 6.04, 37.5], [3.14, 9.19, 36.34], [4.44, 6.57, 35.2], [2.3, 6.06, 33.99], [1.47, 8.36, 33.82], [3.75, 7.01, 32.08], [0.1, 7.36, 32.06], [2.09, 7.95, 30.87], [6.04, 9.28, 46.36], [4.04, 8.69, 44.99], [3.23, 11.03, 45.02], [5.43, 9.69, 43.26], [1.83, 10.01, 43.09], [3.99, 10.51, 41.89], [0.95, 10.51, 40.76], [4.9, 9.98, 39.59], [4.1, 12.29, 39.33], [0.17, 10.97, 37.77], [0.96, 8.66, 37.5], [4.89, 11.81, 36.34], [0.03, 9.19, 35.2], [4.01, 8.68, 33.98], [3.21, 11.0, 33.82], [5.39, 9.68, 32.07], [1.76, 10.01, 32.07], [3.72, 10.63, 30.87]], "relaxed_positions_A": [[3.06, 0.05, 7.4], [1.2, 4.62, 7.43], [4.97, 1.53, 7.43], [3.05, 3.05, 8.93], [6.12, 18.36, 9.09], [4.69, 4.71, 10.64], [1.43, 1.41, 10.65], [6.12, 3.06, 12.0], [3.06, 6.12, 12.0], [4.46, 1.66, 13.35], [1.66, 4.46, 13.35], [0.0, 0.0, 14.95], [3.06, 3.06, 14.95], [1.66, 1.66, 16.54], [4.46, 4.46, 16.54], [3.06, 0.0, 17.89], [0.0, 3.06, 17.89], [1.4, 4.72, 19.24], [4.72, 1.4, 19.24], [3.06, 3.06, 20.84], [0.0, 0.0, 20.84], [4.72, 4.72, 22.44], [1.4, 1.4, 22.44], [6.12, 3.06, 23.79], [3.06, 6.12, 23.79], [4.46, 1.65, 25.25], [1.65, 4.46, 25.05], [6.13, 18.39, 27.01], [3.0, 3.14, 26.75], [1.49, 2.03, 28.46], [4.0, 4.96, 28.16], [5.9, 3.76, 29.3], [3.06, 6.17, 7.4], [1.2, 10.75, 7.43], [4.97, 7.65, 7.43], [3.05, 9.17, 8.93], [6.12, 6.12, 9.09], [4.69, 10.83, 10.64], [1.43, 7.53, 10.65], [6.12, 9.18, 12.0], [3.06, 12.24, 12.0], [4.46, 7.78, 13.35], [1.66, 10.58, 13.35], [0.0, 6.12, 14.95], [3.06, 9.18, 14.95], [1.66, 7.78, 16.54], [4.46, 10.58, 16.54], [3.06, 6.12, 17.89], [0.0, 9.18, 17.89], [1.4, 10.84, 19.24], [4.72, 7.52, 19.24], [3.06, 9.18, 20.84], [0.0, 6.12, 20.84], [4.72, 10.84, 22.44], [1.4, 7.52, 22.44], [6.12, 9.18, 23.79], [3.06, 12.24, 23.79], [4.49, 7.78, 25.07], [1.74, 10.53, 25.07], [6.12, 6.04, 26.64], [3.19, 9.21, 26.71], [1.69, 7.8, 28.19], [4.71, 10.55, 28.26], [0.25, 9.21, 29.85], [3.06, 12.29, 7.4], [1.2, 16.87, 7.43], [4.97, 13.77, 7.43], [3.05, 15.29, 8.93], [6.12, 12.24, 9.09], [4.69, 16.95, 10.64], [1.43, 13.65, 10.65], [6.12, 15.3, 12.0], [3.06, 18.36, 12.0], [4.46, 13.9, 13.35], [1.66, 16.71, 13.35], [0.0, 12.24, 14.95], [3.06, 15.3, 14.95], [1.66, 13.9, 16.54], [4.46, 16.71, 16.54], [3.06, 12.24, 17.89], [0.0, 15.3, 17.89], [1.4, 16.96, 19.24], [4.72, 13.64, 19.24], [3.06, 15.3, 20.84], [0.0, 12.24, 20.84], [4.72, 16.96, 22.44], [1.4, 13.64, 22.44], [6.12, 15.3, 23.79], [3.06, 18.36, 23.79], [4.46, 13.9, 25.08], [1.64, 16.72, 25.25], [0.11, 12.3, 26.55], [3.08, 15.23, 26.76], [1.98, 13.51, 28.27], [4.51, 16.48, 28.43], [0.05, 14.75, 29.39], [1.64, 11.9, 46.39], [5.76, 11.31, 45.02], [4.95, 13.65, 45.05], [1.03, 12.31, 43.29], [3.56, 12.62, 43.12], [5.71, 13.13, 41.91], [2.67, 13.13, 40.79], [0.5, 12.59, 39.62], [5.82, 14.9, 39.35], [1.89, 13.59, 37.8], [2.68, 11.28, 37.53], [0.49, 14.43, 36.36], [1.76, 11.8, 35.25], [5.71, 11.31, 34.0], [4.92, 13.63, 33.82], [0.95, 12.36, 32.18], [3.5, 12.64, 32.1], [5.52, 13.1, 30.79], [3.39, 14.52, 46.39], [1.39, 13.93, 45.02], [0.58, 16.27, 45.05], [2.78, 14.93, 43.29], [5.31, 15.24, 43.12], [1.34, 15.75, 41.91], [4.42, 15.75, 40.79], [2.25, 15.22, 39.62], [1.45, 17.53, 39.35], [3.64, 16.21, 37.8], [4.43, 13.9, 37.53], [2.24, 17.05, 36.36], [3.52, 14.42, 35.25], [1.35, 13.94, 34.03], [0.56, 16.25, 33.85], [2.76, 14.96, 32.19], [5.33, 15.24, 32.06], [1.28, 15.9, 30.85], [5.14, 17.14, 46.39], [3.14, 16.55, 45.02], [2.33, 0.53, 45.05], [4.53, 17.55, 43.29], [0.93, 17.87, 43.12], [3.08, 0.01, 41.91], [0.05, 0.01, 40.79], [3.99, 17.84, 39.62], [3.2, 1.79, 39.35], [5.39, 0.47, 37.8], [0.06, 16.52, 37.53], [3.99, 1.31, 36.36], [5.28, 17.04, 35.26], [3.13, 16.55, 34.04], [2.34, 0.52, 33.87], [4.52, 17.57, 32.22], [0.96, 17.88, 32.13], [2.99, 0.02, 30.85], [2.52, 4.03, 46.39], [0.51, 3.44, 45.02], [5.83, 5.78, 45.05], [1.91, 4.44, 43.29], [4.43, 4.75, 43.12], [0.46, 5.26, 41.91], [3.55, 5.26, 40.79], [1.37, 4.72, 39.62], [0.58, 7.03, 39.35], [2.77, 5.72, 37.8], [3.56, 3.41, 37.53], [1.37, 6.56, 36.36], [2.67, 3.93, 35.25], [0.51, 3.43, 34.05], [5.81, 5.71, 33.83], [1.93, 4.42, 32.19], [4.51, 4.69, 32.03], [0.48, 5.31, 30.8], [0.77, 1.4, 46.39], [4.89, 0.81, 45.02], [4.08, 3.15, 45.05], [0.16, 1.81, 43.29], [2.68, 2.13, 43.12], [4.83, 2.63, 41.91], [1.8, 2.63, 40.79], [5.74, 2.1, 39.62], [4.95, 4.41, 39.35], [1.02, 3.09, 37.8], [1.81, 0.78, 37.53], [5.74, 3.93, 36.36], [0.91, 1.3, 35.27], [4.87, 0.81, 34.06], [4.08, 3.13, 33.83], [0.15, 1.81, 32.24], [2.71, 2.1, 32.08], [4.78, 2.53, 30.83], [4.26, 6.65, 46.39], [2.26, 6.06, 45.02], [1.45, 8.4, 45.05], [3.65, 7.06, 43.29], [0.06, 7.37, 43.12], [2.21, 7.88, 41.91], [5.3, 7.88, 40.79], [3.12, 7.35, 39.62], [2.33, 9.66, 39.35], [4.51, 8.34, 37.8], [5.31, 6.03, 37.53], [3.11, 9.18, 36.36], [4.41, 6.55, 35.24], [2.26, 6.05, 34.02], [1.42, 8.35, 33.86], [3.69, 7.02, 32.18], [0.05, 7.37, 32.1], [2.07, 7.95, 30.96], [6.01, 9.27, 46.39], [4.01, 8.68, 45.02], [3.2, 11.02, 45.05], [5.4, 9.68, 43.29], [1.81, 10.0, 43.12], [3.96, 10.5, 41.91], [0.93, 10.5, 40.79], [4.87, 9.97, 39.62], [4.07, 12.28, 39.35], [0.14, 10.96, 37.8], [0.94, 8.65, 37.53], [4.86, 11.8, 36.36], [0.0, 9.18, 35.24], [3.97, 8.68, 34.0], [3.18, 11.01, 33.84], [5.34, 9.69, 32.07], [1.71, 10.0, 32.15], [3.66, 10.58, 30.9]], "largest_force_eV_per_A": 0.047}, "notes_on_the_results": {"known_limit": "Against measurements of liquid metals on crystals with a gap, this method's works of separation did worse than predicting no change. They are those of ideal, clean faces, and can be many times the measured ones, above all on diamond, SiC and nitrides. Our DFT code often warns that a k-mesh, which is shifted off Γ, lacks the crystal's symmetry. For 107 bulk crystals with that warning, the HSE06 gaps were within 0.1 eV of VASP's. Its effect on the slabs is untested. ", "warnings": ["Cu₂HgSiTe₄'s bare levels, and so the dipole, are those of its partly filled plane, and may be far from a real surface's. So may the line-up, where the crystals hardly bond.", "The Fermi level has reached r²SCAN's own conduction band, whose carriers hold it back, so the barriers are less sure. The edges are read just behind the relaxed atoms.", "Alone, the slab of Cu₂HgSiTe₄ has rearranged, moving an atom of Cu by 1.3 Å. Its bare levels are that slab's, and the work is measured against it."]}, "run_times": ["structure search with the learned potential PET-MAD and D3 (222 atoms): 403 s on 16 vCPUs (AMD EPYC).", "r²SCAN+rVV10 potentials and edges of a bulk crystal in our DFT code (8 atoms): 10 s on 16 vCPUs (AMD EPYC).", "HSE06 band edges of a bulk crystal in our DFT code (8 atoms): 24 s on 16 vCPUs (AMD EPYC).", "r²SCAN+rVV10 relaxation of a slab in our DFT code, 3 runs (96 to 222 atoms): 266 to 1,985 s each on 16 vCPUs (AMD EPYC).", "r²SCAN+rVV10 single point of a slab in our DFT code (222 atoms): 843 s on 60 vCPUs (Intel Xeon).", "r²SCAN+rVV10 single point of a slab in our DFT code, 2 runs (96 to 126 atoms): 130 to 136 s each on 16 vCPUs (AMD EPYC, Intel Xeon)."]}